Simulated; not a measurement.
{"formula": "TlBaTaS4", "space_group": "Pnma", "property": "Bader charges", "method": {"name": "r²SCAN+rVV10, with Bader's analysis of the density", "program": "our DFT code", "known_error": "In our tests on over 100 crystals, our DFT code's and VASP's mean charges of an element differed by 0.01 e in the median, and by about 0.3 e at most, in perchlorates, where our DFT code's match a calculation with all the electrons."}, "notes": ["A Bader charge is not an oxidation state: in a salt it's usually smaller, and in an alloy it also counts how the atoms share the space.", "Our own script averages the atoms' charges, and gives any maximum of the density on a bond between two like atoms of a non-metal or metalloid to those atoms.", "The values leave out spin–orbit coupling.", "The remaining notes are on the crystal's structure and ground state.", "The gap in r²SCAN+rVV10 is typically 20 to 30% too narrow, by our tests.", "With spin–orbit coupling a gap in r²SCAN+rVV10 is usually too narrow, so it needn't be nearer the real one than the gap without."], "structure": {"cell": {"a": 9.235, "b": 6.956, "c": 12.46}, "sites": [["Tl", "4c", 0.1353, 0.25, 0.0691], ["Ba", "4c", 0.4749, 0.25, 0.824], ["Ta", "4c", 0.2323, 0.25, 0.4236], ["S", "4c", 0.3022, 0.25, 0.5979], ["S", "4c", 0.4866, 0.25, 0.0879], ["S", "8d", 0.1745, 0.0135, 0.8446]], "relaxed_in": "r²SCAN+rVV10", "starting_structure": "a guess, made by putting other elements into another crystal's structure, and relaxing or resizing it with learned potentials"}, "values": {"mean_charges_e": {"Tl": 0.67, "Ba": 1.54, "Ta": 2.05, "S": -1.07}, "mean_basin_volumes_Å3": {"Tl": 32.1, "Ba": 26.6, "Ta": 14.2, "S": 31.8}}, "ground_state": {"method": "r²SCAN+rVV10", "program": "our DFT code", "energy_above_hull_meV_per_atom": 0, "magnetic_order": "none"}, "notes_on_the_results": {"notes": ["The remaining notes are on the crystal's structure and ground state.", "The crystal's relaxation began in space group Pna2_1 with 28 atoms in the primitive cell, and ended within 0.03 Å of the higher symmetry of space group Pnma."]}, "run_times": {"this_property": ["Our DFT code, r²SCAN+rVV10 single point with Bader charges (28 atoms, 48 k-points): 54 s on 16 vCPUs (Intel Xeon)."]}}